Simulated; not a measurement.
{"formula": "FrCuF5", "space_group": "Immm", "property": "band gap", "method": {"name": "HSE06, without phonons or spin–orbit coupling, but for the values that name the coupling", "program": "dft", "known_error": "In our tests on 44 magnetic insulators of 3d metals, HSE06 missed the measured gap, mostly an edge of absorption, by 0.7 eV on average, and was usually too wide."}, "notes": ["Whether the gap is direct is judged in the zone of the magnetic cell, which is twice as large as the crystal's primitive cell and folds its bands.", "That is with the moments along c, and is only an estimate, since a magnet's band edges may be other states in the two methods.", "The remaining notes are on the crystal's structure and ground state.", "Nearly all the compounds of Fr from which the hull is built are copies of like elements' compounds, so a missing competing phase is likelier than usual.", "r²SCAN can choose the wrong magnetic order, or give one to a crystal that really has none."], "structure": {"cell": {"a": 3.929, "b": 7.058, "c": 8.531}, "sites": [["Fr", "2a", 0, 0, 0], ["Cu", "2c", 0.5, 0.5, 0], ["F", "2d", 0.5, 0, 0.5], ["F", "8l", 0, 0.1772, 0.355]], "relaxed_in": "r²SCAN", "starting_structure": "a guess, made by putting other elements into another crystal's structure, with its cell estimated from like compounds, by learned potentials and a fit to DFT's volumes"}, "values": {"band_gap_eV": 2.5, "gap_type": "indirect", "least_direct_gap_eV": 2.57, "band_gap_with_spin_orbit_eV": 2.49, "sizes_of_the_largest_moments_within_atomic_spheres_μB": {"Cu": 0.57}}, "ground_state": {"method": "r²SCAN", "program": "dft", "energy_above_hull_meV_per_atom": 4, "band_gap_eV": 0.69, "band_gap_with_spin_orbit_eV": 0.69, "magnetic_order": "antiferromagnetic"}, "notes_on_the_results": {"notes": ["The gap with spin–orbit coupling is HSE06's, less the 0.01 eV that the coupling takes from the gap in r²SCAN on this structure."]}, "run_times": {"this_property": ["HSE06 single point with band energies (14 atoms, 32 k-points, bands at 10 k-points, spin-polarised): 38 s on 32 vCPUs (Intel Xeon)."]}}